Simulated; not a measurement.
{"series": "Thermal ALD from Rh(cod)Cp and O3 and then H2", "what_changes": "the film or its face", "about": "These values are gathered from the members' own records, and the series may have further members that aren't given here. A pair of members is compared in the methods that have both. The methods disagree on it if two put it in opposite orders, each by more than any stated margin, and it's otherwise too close to tell if one is within that margin. Signs are counted likewise. A percentage is null where the mean size is within the margin. Agreement between methods doesn't show that they're right.", "quantities": [{"quantity": "the lowest temperature at which the film grows, limited or not, in K", "methods_and_checks": ["Our own mean-field simulations of thermal ALD on one face of the film, every 25 °C from 50 to 650 °C, with rate constants from plane-wave DFT: rev-vdW-DF2's structures and vibrations, and each functional's single points. Doses are 10 Pa of the precursor for 2 s and 100 Pa of each co-reactant for 10 s. optB88-vdW is close kin to rev-vdW-DF2, and RPBE has no dispersion, which can give a molecule a false barrier to landing. The model has only the film's own surface and buries free carbon only where a quantity says so, so it can miss the decomposition that ends a real window. It assumes that by-products never return, so that an uphill cycle can run, that a dose of Si or B limits itself, and that just one layer of a compound film can react in a cycle, and mixes freely. It also assumes that H and a co-reactant's own species don't crowd the precursor's, though in DFT's layers they do. Many windows rest on that, so a note gives rev-vdW-DF2's value with shared crowding where it differs. Each cycle has its own list of steps, whose choice can change a carbon-bearing precursor's growth hundreds of times, and decide whether there is any. A full layer can jam, since a step's products need their whole size in it, which can give a false lack of growth. Growth can be very sensitive to those sizes: making one residue 7% smaller cut one cycle's a hundredfold, and giving fragments that differ only in H their own sizes, in place of one, moved some onsets by over 200 K, in several functionals alike. Growth counts as the film's where it's near its composition, the precursor doesn't go on depositing with its residues, and no one foreign solid stays favoured, with over one atom a nm² of its foreign elements on the face, through all the doses (in unlimited growth, the precursor's) of the last cycle, or of most of the last ones where they swing. One usually is after some dose, so a real film may be impure. Growth doesn't count as self-limited where a longer dose of the precursor, or of a co-reactant with Al or Zn, was found to raise the deposit steeply, to several layers. All four functionals put every checked deposition from a halide, a carbonyl or RuO4 too far uphill, by about half of its enthalpy's mean size, so a lack of growth, or etching, may be false even where they agree. This model missed our pass mark against published processes (70% of each outcome right, and temperatures within 50 K, better than guessing their median and 75% in order). So did an earlier version, whose cases guided its changes. It ran at its own doses, on flat faces, and is fitted to no case, but wasn't built blind to any. Growth counted, self-limited or not, at any temperature that the paper tried, unless one foreign solid stayed favoured. The figures are rev-vdW-DF2's. Its new cases are too few for a pass. Of 6 processes that grew the metal, it grew it in 3, but all of those are just old cases with one more dose. In 6 that grew an oxide or a nitride, it grew no metal, but nothing else either. For 7 precursors, its temperatures of decomposition were a mean 219 K from the published ones (42% of the absolute temperature; +162 K with its sign), or 120 K (23%; +40 K) if their carbon can become graphite, against 85 K for guessing their median. Many of the published ones are only upper bounds, and one is disputed. On the old cases, which are no test of the changes, it grew the metal in 19 of the 24 that did (RPBE in 4, and rev-vdW-DF2 in 2 if every adsorbate crowds every other), and wrongly in 3 of the 11 that didn't. It was off by 78 K (16%; +58 K) in 18 lowest reported temperatures of growth, against 47 K for guessing, and by 267 K (50%; +255 K) in 8 of decomposition, or 126 K (24%; +37 K) with graphite, against 86 K. Temperatures outside 50 to 650 °C count as those ends, and without graphite 9 of the 15 precursors didn't decompose below 650 °C. Most of the processes that grew the metal burn the ligands of Ru, Rh or Ir, and none confirms the model's growth from a chloride, or of a silicide or an aluminide. The model also missed our pass mark on published processes for Co, Cu, Ni, Pt, W and four nitrides, with no silicide or aluminide among them. They were listed beforehand, but the model was then changed after runs on closely related cycles, and a few weren't calculated. In rev-vdW-DF2 it grew the metal in 13 of 15 that did (7 if every adsorbate crowds every other, and 4 in RPBE), though two of those were only a Cu precursor's own decomposition. The count stayed at 13 until more of nitrogen's steps were added, which made it 14, but that came after these results had been seen, so the gain is no test. It grew the metal in just 2 of 12 more that had been set aside as poorer tests. It grew a conducting nitride in 2 of 10 that did, and only from 450 °C. Of 28 that gave an oxide, another nitride or nothing, it wrongly grew the conductor in 11 (4 with that crowding), and nothing in 14. With O₂ or O₃ as the only co-reactant, all 12 processes of Co, Cu, Ni and W really gave oxides, but it gave the metal in 7. It was off by a mean 122 K (23% of the absolute temperature; +89 K with its sign) in 11 lowest reported temperatures of growth, most of all on the nitrides, against 79 K for guessing their median. In 11 temperatures of decomposition, many only bounds and none on Cu or Ni, it was off by 264 K (51%; +264 K), or 135 K (26%; +84 K) with graphite, against 66 K. Those figures count as 650 °C the 2 that didn't grow below that, and the 7 that didn't decompose (1 with graphite)."], "members": [{"member": "Rh(100)", "note": "None up to 923 K in RPBE. With shared crowding, 523 K. At 275 °C rev-vdW-DF2 favours solid C after Rh(cod)Cp, by 0.59 eV an atom; and RhO2 after O3, by 0.46 eV an atom. The model keeps such atoms on top, for another dose to remove, so a real film may be less pure, or that solid. The precursor's carbon has no sink in the model's main runs, so any that stays shuts the face, and limits the growth by assumption. A lack of deposition by the precursor alone, or a window's upper end, is therefore no sign that it's stable. In the other limit, if its carbon can also become graphite with no barrier, which may be too easy, the precursor alone first goes on depositing at 275 °C in rev-vdW-DF2. Only bare C atoms and chains become graphite, so any other fragments can jam the face, and delay that by over 100 K. RhO2 leaves as fast as its vapour pressure in the model allows at 350 to 450 °C in RPBE. That rate is an upper bound, and the pressure can be several powers of ten off, so any etching, onset or end of growth there is unsure. Up to 400 °C the film is etched as RhO2 in only some functionals (375 to 400 °C in RPBE), so that may be their error. At 375 °C that gas's vapour pressure is about 1e-17 Pa in rev-vdW-DF2, 1e-23 Pa in r²SCAN+rVV10, 1e-18 Pa in optB88-vdW and 1e-5 Pa in RPBE. Near or below the simulated amounts of O*, DFT's layers rebuild the face or react, so their saturation is unsure, and a real face may go on reacting.", "rev-vdW-DF2": 423.0, "r²SCAN+rVV10": 448.0, "optB88-vdW": 448.0}, {"member": "Rh(111)", "note": "None up to 923 K in RPBE. With shared crowding, 598 K. At 300 °C rev-vdW-DF2 favours solid C after Rh(cod)Cp, by 0.87 eV an atom; and RhO2 after O3, by 1.18 eV an atom. The model keeps such atoms on top, for another dose to remove, so a real film may be less pure, or that solid. The precursor's carbon has no sink in the model's main runs, so any that stays shuts the face, and limits the growth by assumption. A lack of deposition by the precursor alone, or a window's upper end, is therefore no sign that it's stable. In the other limit, if its carbon can also become graphite with no barrier, which may be too easy, the precursor alone first goes on depositing at 375 °C in rev-vdW-DF2. Only bare C atoms and chains become graphite, so any other fragments can jam the face, and delay that by over 100 K. At 150 °C in rev-vdW-DF2; 150 °C in optB88-vdW the cycles don't settle, but swing, and their mean is given. Such swings need the model's uniform layer, and may not be real.", "rev-vdW-DF2": 448.0, "r²SCAN+rVV10": 448.0, "optB88-vdW": 423.0}, {"member": "Rh(211)", "note": "None up to 923 K in RPBE. With shared crowding, 473 K. At 300 °C rev-vdW-DF2 favours solid C after Rh(cod)Cp, by 0.91 eV an atom; and RhO2 after O3, by 0.99 eV an atom. The model keeps such atoms on top, for another dose to remove, so a real film may be less pure, or that solid. In the model all sites are alike, and each fragment and top has the best place that was found, so on this face every site can act as the step's edge, and the terraces have no paths of their own. As the precursor lands, a ligand already lets go of much of its hold on the metal, so its binding includes that, and its first barriers aren't those of the whole molecule. Whether a search finds such a form is partly chance, and can make similar precursors' binding differ by over 2 eV. The precursor's carbon has no sink in the model's main runs, so any that stays shuts the face, and limits the growth by assumption. A lack of deposition by the precursor alone, or a window's upper end, is therefore no sign that it's stable. In the other limit, if its carbon can also become graphite with no barrier, which may be too easy, the precursor alone first goes on depositing at 300 °C in rev-vdW-DF2. Only bare C atoms and chains become graphite, so any other fragments can jam the face, and delay that by over 100 K. RhO2 leaves as fast as its vapour pressure in the model allows at 375 to 650 °C in RPBE. That rate is an upper bound, and the pressure can be several powers of ten off, so any etching, onset or end of growth there is unsure. At 175 °C in rev-vdW-DF2; 200 °C in r²SCAN+rVV10; 200 °C in optB88-vdW the cycles don't settle, but swing, and their mean is given. Such swings need the model's uniform layer, and may not be real. Up to 400 °C the film is etched as RhO2 in only some functionals (375 to 400 °C in RPBE), so that may be their error. At 375 °C that gas's vapour pressure is about 1e-17 Pa in rev-vdW-DF2, 1e-23 Pa in r²SCAN+rVV10, 1e-18 Pa in optB88-vdW and 1e-5 Pa in RPBE. Near or below the simulated amounts of O*, DFT's layers rebuild the face or react, so their saturation is unsure, and a real face may go on reacting.", "rev-vdW-DF2": 448.0, "r²SCAN+rVV10": 448.0, "optB88-vdW": 473.0}], "agreement": {"margin": 25.0, "all methods": {"on_each_member's_sign": {"agree": 3, "disagree": 0}, "on_each_pair's_order": {"agree": 0, "disagree": 0, "too_close_to_tell": 3}}, "r²SCAN+rVV10 against rev-vdW-DF2": {"on_each_member's_sign": {"agree": 3, "disagree": 0}, "on_each_pair's_order": {"agree": 0, "disagree": 0, "too_close_to_tell": 3}, "mean_difference": 8.33, "mean_absolute_difference_as_percent_of_the_mean_size": 1.9, "mean_absolute_difference_in_changes_between_members_as_percent_of_their_mean_size": null}, "optB88-vdW against rev-vdW-DF2": {"on_each_member's_sign": {"agree": 3, "disagree": 0}, "on_each_pair's_order": {"agree": 0, "disagree": 0, "too_close_to_tell": 3}, "mean_difference": 8.33, "mean_absolute_difference_as_percent_of_the_mean_size": 5.7, "mean_absolute_difference_in_changes_between_members_as_percent_of_their_mean_size": null}}}, {"quantity": "the lowest temperature at which one dose of the precursor by itself leaves a C atom a nm² in broken ligands, in K", "methods_and_checks": ["Our own mean-field simulations of thermal ALD on one face of the film, every 25 °C from 50 to 650 °C, with rate constants from plane-wave DFT: rev-vdW-DF2's structures and vibrations, and each functional's single points. Doses are 10 Pa of the precursor for 2 s and 100 Pa of each co-reactant for 10 s. optB88-vdW is close kin to rev-vdW-DF2, and RPBE has no dispersion, which can give a molecule a false barrier to landing. The model has only the film's own surface and buries free carbon only where a quantity says so, so it can miss the decomposition that ends a real window. It assumes that by-products never return, so that an uphill cycle can run, that a dose of Si or B limits itself, and that just one layer of a compound film can react in a cycle, and mixes freely. It also assumes that H and a co-reactant's own species don't crowd the precursor's, though in DFT's layers they do. Many windows rest on that, so a note gives rev-vdW-DF2's value with shared crowding where it differs. Each cycle has its own list of steps, whose choice can change a carbon-bearing precursor's growth hundreds of times, and decide whether there is any. A full layer can jam, since a step's products need their whole size in it, which can give a false lack of growth. Growth can be very sensitive to those sizes: making one residue 7% smaller cut one cycle's a hundredfold, and giving fragments that differ only in H their own sizes, in place of one, moved some onsets by over 200 K, in several functionals alike. Growth counts as the film's where it's near its composition, the precursor doesn't go on depositing with its residues, and no one foreign solid stays favoured, with over one atom a nm² of its foreign elements on the face, through all the doses (in unlimited growth, the precursor's) of the last cycle, or of most of the last ones where they swing. One usually is after some dose, so a real film may be impure. Growth doesn't count as self-limited where a longer dose of the precursor, or of a co-reactant with Al or Zn, was found to raise the deposit steeply, to several layers. All four functionals put every checked deposition from a halide, a carbonyl or RuO4 too far uphill, by about half of its enthalpy's mean size, so a lack of growth, or etching, may be false even where they agree. This model missed our pass mark against published processes (70% of each outcome right, and temperatures within 50 K, better than guessing their median and 75% in order). So did an earlier version, whose cases guided its changes. It ran at its own doses, on flat faces, and is fitted to no case, but wasn't built blind to any. Growth counted, self-limited or not, at any temperature that the paper tried, unless one foreign solid stayed favoured. The figures are rev-vdW-DF2's. Its new cases are too few for a pass. Of 6 processes that grew the metal, it grew it in 3, but all of those are just old cases with one more dose. In 6 that grew an oxide or a nitride, it grew no metal, but nothing else either. For 7 precursors, its temperatures of decomposition were a mean 219 K from the published ones (42% of the absolute temperature; +162 K with its sign), or 120 K (23%; +40 K) if their carbon can become graphite, against 85 K for guessing their median. Many of the published ones are only upper bounds, and one is disputed. On the old cases, which are no test of the changes, it grew the metal in 19 of the 24 that did (RPBE in 4, and rev-vdW-DF2 in 2 if every adsorbate crowds every other), and wrongly in 3 of the 11 that didn't. It was off by 78 K (16%; +58 K) in 18 lowest reported temperatures of growth, against 47 K for guessing, and by 267 K (50%; +255 K) in 8 of decomposition, or 126 K (24%; +37 K) with graphite, against 86 K. Temperatures outside 50 to 650 °C count as those ends, and without graphite 9 of the 15 precursors didn't decompose below 650 °C. Most of the processes that grew the metal burn the ligands of Ru, Rh or Ir, and none confirms the model's growth from a chloride, or of a silicide or an aluminide. The model also missed our pass mark on published processes for Co, Cu, Ni, Pt, W and four nitrides, with no silicide or aluminide among them. They were listed beforehand, but the model was then changed after runs on closely related cycles, and a few weren't calculated. In rev-vdW-DF2 it grew the metal in 13 of 15 that did (7 if every adsorbate crowds every other, and 4 in RPBE), though two of those were only a Cu precursor's own decomposition. The count stayed at 13 until more of nitrogen's steps were added, which made it 14, but that came after these results had been seen, so the gain is no test. It grew the metal in just 2 of 12 more that had been set aside as poorer tests. It grew a conducting nitride in 2 of 10 that did, and only from 450 °C. Of 28 that gave an oxide, another nitride or nothing, it wrongly grew the conductor in 11 (4 with that crowding), and nothing in 14. With O₂ or O₃ as the only co-reactant, all 12 processes of Co, Cu, Ni and W really gave oxides, but it gave the metal in 7. It was off by a mean 122 K (23% of the absolute temperature; +89 K with its sign) in 11 lowest reported temperatures of growth, most of all on the nitrides, against 79 K for guessing their median. In 11 temperatures of decomposition, many only bounds and none on Cu or Ni, it was off by 264 K (51%; +264 K), or 135 K (26%; +84 K) with graphite, against 66 K. Those figures count as 650 °C the 2 that didn't grow below that, and the 7 that didn't decompose (1 with graphite)."], "members": [{"member": "Rh(100)", "note": "None up to 923 K in RPBE. Perhaps lower in rev-vdW-DF2, r²SCAN+rVV10 and optB88-vdW. The precursor's carbon has no sink in the model's main runs, so any that stays shuts the face, and limits the growth by assumption. A lack of deposition by the precursor alone, or a window's upper end, is therefore no sign that it's stable. In the other limit, if its carbon can also become graphite with no barrier, which may be too easy, the precursor alone first goes on depositing at 275 °C in rev-vdW-DF2. Only bare C atoms and chains become graphite, so any other fragments can jam the face, and delay that by over 100 K.", "rev-vdW-DF2": 323.0, "r²SCAN+rVV10": 323.0, "optB88-vdW": 323.0}, {"member": "Rh(111)", "note": "None up to 923 K in RPBE. Perhaps lower in rev-vdW-DF2, r²SCAN+rVV10 and optB88-vdW. The precursor's carbon has no sink in the model's main runs, so any that stays shuts the face, and limits the growth by assumption. A lack of deposition by the precursor alone, or a window's upper end, is therefore no sign that it's stable. In the other limit, if its carbon can also become graphite with no barrier, which may be too easy, the precursor alone first goes on depositing at 375 °C in rev-vdW-DF2. Only bare C atoms and chains become graphite, so any other fragments can jam the face, and delay that by over 100 K.", "rev-vdW-DF2": 323.0, "r²SCAN+rVV10": 323.0, "optB88-vdW": 323.0}, {"member": "Rh(211)", "note": "None up to 923 K in RPBE. Perhaps lower in rev-vdW-DF2, r²SCAN+rVV10 and optB88-vdW. In the model all sites are alike, and each fragment and top has the best place that was found, so on this face every site can act as the step's edge, and the terraces have no paths of their own. As the precursor lands, a ligand already lets go of much of its hold on the metal, so its binding includes that, and its first barriers aren't those of the whole molecule. Whether a search finds such a form is partly chance, and can make similar precursors' binding differ by over 2 eV. The precursor's carbon has no sink in the model's main runs, so any that stays shuts the face, and limits the growth by assumption. A lack of deposition by the precursor alone, or a window's upper end, is therefore no sign that it's stable. In the other limit, if its carbon can also become graphite with no barrier, which may be too easy, the precursor alone first goes on depositing at 300 °C in rev-vdW-DF2. Only bare C atoms and chains become graphite, so any other fragments can jam the face, and delay that by over 100 K.", "rev-vdW-DF2": 323.0, "r²SCAN+rVV10": 323.0, "optB88-vdW": 323.0}], "agreement": {"margin": 25.0, "all methods": {"on_each_member's_sign": {"agree": 3, "disagree": 0}, "on_each_pair's_order": {"agree": 0, "disagree": 0, "too_close_to_tell": 3}}, "r²SCAN+rVV10 against rev-vdW-DF2": {"on_each_member's_sign": {"agree": 3, "disagree": 0}, "on_each_pair's_order": {"agree": 0, "disagree": 0, "too_close_to_tell": 3}, "mean_difference": 0.0, "mean_absolute_difference_as_percent_of_the_mean_size": 0.0, "mean_absolute_difference_in_changes_between_members_as_percent_of_their_mean_size": null}, "optB88-vdW against rev-vdW-DF2": {"on_each_member's_sign": {"agree": 3, "disagree": 0}, "on_each_pair's_order": {"agree": 0, "disagree": 0, "too_close_to_tell": 3}, "mean_difference": 0.0, "mean_absolute_difference_as_percent_of_the_mean_size": 0.0, "mean_absolute_difference_in_changes_between_members_as_percent_of_their_mean_size": null}}}, {"quantity": "the lowest temperature at which the precursor by itself goes on depositing if its carbon can also become graphite with no barrier, in K", "methods_and_checks": ["Our own mean-field simulations of thermal ALD on one face of the film, every 25 °C from 50 to 650 °C, with rate constants from plane-wave DFT: rev-vdW-DF2's structures and vibrations, and each functional's single points. Doses are 10 Pa of the precursor for 2 s and 100 Pa of each co-reactant for 10 s. optB88-vdW is close kin to rev-vdW-DF2, and RPBE has no dispersion, which can give a molecule a false barrier to landing. The model has only the film's own surface and buries free carbon only where a quantity says so, so it can miss the decomposition that ends a real window. It assumes that by-products never return, so that an uphill cycle can run, that a dose of Si or B limits itself, and that just one layer of a compound film can react in a cycle, and mixes freely. It also assumes that H and a co-reactant's own species don't crowd the precursor's, though in DFT's layers they do. Many windows rest on that, so a note gives rev-vdW-DF2's value with shared crowding where it differs. Each cycle has its own list of steps, whose choice can change a carbon-bearing precursor's growth hundreds of times, and decide whether there is any. A full layer can jam, since a step's products need their whole size in it, which can give a false lack of growth. Growth can be very sensitive to those sizes: making one residue 7% smaller cut one cycle's a hundredfold, and giving fragments that differ only in H their own sizes, in place of one, moved some onsets by over 200 K, in several functionals alike. Growth counts as the film's where it's near its composition, the precursor doesn't go on depositing with its residues, and no one foreign solid stays favoured, with over one atom a nm² of its foreign elements on the face, through all the doses (in unlimited growth, the precursor's) of the last cycle, or of most of the last ones where they swing. One usually is after some dose, so a real film may be impure. Growth doesn't count as self-limited where a longer dose of the precursor, or of a co-reactant with Al or Zn, was found to raise the deposit steeply, to several layers. All four functionals put every checked deposition from a halide, a carbonyl or RuO4 too far uphill, by about half of its enthalpy's mean size, so a lack of growth, or etching, may be false even where they agree. This model missed our pass mark against published processes (70% of each outcome right, and temperatures within 50 K, better than guessing their median and 75% in order). So did an earlier version, whose cases guided its changes. It ran at its own doses, on flat faces, and is fitted to no case, but wasn't built blind to any. Growth counted, self-limited or not, at any temperature that the paper tried, unless one foreign solid stayed favoured. The figures are rev-vdW-DF2's. Its new cases are too few for a pass. Of 6 processes that grew the metal, it grew it in 3, but all of those are just old cases with one more dose. In 6 that grew an oxide or a nitride, it grew no metal, but nothing else either. For 7 precursors, its temperatures of decomposition were a mean 219 K from the published ones (42% of the absolute temperature; +162 K with its sign), or 120 K (23%; +40 K) if their carbon can become graphite, against 85 K for guessing their median. Many of the published ones are only upper bounds, and one is disputed. On the old cases, which are no test of the changes, it grew the metal in 19 of the 24 that did (RPBE in 4, and rev-vdW-DF2 in 2 if every adsorbate crowds every other), and wrongly in 3 of the 11 that didn't. It was off by 78 K (16%; +58 K) in 18 lowest reported temperatures of growth, against 47 K for guessing, and by 267 K (50%; +255 K) in 8 of decomposition, or 126 K (24%; +37 K) with graphite, against 86 K. Temperatures outside 50 to 650 °C count as those ends, and without graphite 9 of the 15 precursors didn't decompose below 650 °C. Most of the processes that grew the metal burn the ligands of Ru, Rh or Ir, and none confirms the model's growth from a chloride, or of a silicide or an aluminide. The model also missed our pass mark on published processes for Co, Cu, Ni, Pt, W and four nitrides, with no silicide or aluminide among them. They were listed beforehand, but the model was then changed after runs on closely related cycles, and a few weren't calculated. In rev-vdW-DF2 it grew the metal in 13 of 15 that did (7 if every adsorbate crowds every other, and 4 in RPBE), though two of those were only a Cu precursor's own decomposition. The count stayed at 13 until more of nitrogen's steps were added, which made it 14, but that came after these results had been seen, so the gain is no test. It grew the metal in just 2 of 12 more that had been set aside as poorer tests. It grew a conducting nitride in 2 of 10 that did, and only from 450 °C. Of 28 that gave an oxide, another nitride or nothing, it wrongly grew the conductor in 11 (4 with that crowding), and nothing in 14. With O₂ or O₃ as the only co-reactant, all 12 processes of Co, Cu, Ni and W really gave oxides, but it gave the metal in 7. It was off by a mean 122 K (23% of the absolute temperature; +89 K with its sign) in 11 lowest reported temperatures of growth, most of all on the nitrides, against 79 K for guessing their median. In 11 temperatures of decomposition, many only bounds and none on Cu or Ni, it was off by 264 K (51%; +264 K), or 135 K (26%; +84 K) with graphite, against 66 K. Those figures count as 650 °C the 2 that didn't grow below that, and the 7 that didn't decompose (1 with graphite)."], "members": [{"member": "Rh(100)", "note": "No temperature can be given in RPBE. The precursor's carbon has no sink in the model's main runs, so any that stays shuts the face, and limits the growth by assumption. A lack of deposition by the precursor alone, or a window's upper end, is therefore no sign that it's stable. In the other limit, if its carbon can also become graphite with no barrier, which may be too easy, the precursor alone first goes on depositing at 275 °C in rev-vdW-DF2. Only bare C atoms and chains become graphite, so any other fragments can jam the face, and delay that by over 100 K.", "rev-vdW-DF2": 548.0, "r²SCAN+rVV10": 598.0, "optB88-vdW": 573.0}, {"member": "Rh(111)", "note": "No temperature can be given in RPBE. The precursor's carbon has no sink in the model's main runs, so any that stays shuts the face, and limits the growth by assumption. A lack of deposition by the precursor alone, or a window's upper end, is therefore no sign that it's stable. In the other limit, if its carbon can also become graphite with no barrier, which may be too easy, the precursor alone first goes on depositing at 375 °C in rev-vdW-DF2. Only bare C atoms and chains become graphite, so any other fragments can jam the face, and delay that by over 100 K.", "rev-vdW-DF2": 648.0, "r²SCAN+rVV10": 673.0, "optB88-vdW": 673.0}, {"member": "Rh(211)", "note": "No temperature can be given in RPBE. With shared crowding, 598 K. In the model all sites are alike, and each fragment and top has the best place that was found, so on this face every site can act as the step's edge, and the terraces have no paths of their own. As the precursor lands, a ligand already lets go of much of its hold on the metal, so its binding includes that, and its first barriers aren't those of the whole molecule. Whether a search finds such a form is partly chance, and can make similar precursors' binding differ by over 2 eV. The precursor's carbon has no sink in the model's main runs, so any that stays shuts the face, and limits the growth by assumption. A lack of deposition by the precursor alone, or a window's upper end, is therefore no sign that it's stable. In the other limit, if its carbon can also become graphite with no barrier, which may be too easy, the precursor alone first goes on depositing at 300 °C in rev-vdW-DF2. Only bare C atoms and chains become graphite, so any other fragments can jam the face, and delay that by over 100 K.", "rev-vdW-DF2": 573.0, "r²SCAN+rVV10": 623.0, "optB88-vdW": 598.0}], "agreement": {"margin": 25.0, "all methods": {"on_each_member's_sign": {"agree": 3, "disagree": 0}, "on_each_pair's_order": {"agree": 2, "disagree": 0, "too_close_to_tell": 1}}, "r²SCAN+rVV10 against rev-vdW-DF2": {"on_each_member's_sign": {"agree": 3, "disagree": 0}, "on_each_pair's_order": {"agree": 2, "disagree": 0, "too_close_to_tell": 1}, "mean_difference": 41.7, "mean_absolute_difference_as_percent_of_the_mean_size": 7.1, "mean_absolute_difference_in_changes_between_members_as_percent_of_their_mean_size": 25.0}, "optB88-vdW against rev-vdW-DF2": {"on_each_member's_sign": {"agree": 3, "disagree": 0}, "on_each_pair's_order": {"agree": 2, "disagree": 0, "too_close_to_tell": 1}, "mean_difference": 25.0, "mean_absolute_difference_as_percent_of_the_mean_size": 4.2, "mean_absolute_difference_in_changes_between_members_as_percent_of_their_mean_size": 0.0}}}, {"quantity": "the width of the film's window of self-limited growth up to 400 °C, in K (25 for each temperature in it)", "methods_and_checks": ["Our own mean-field simulations of thermal ALD on one face of the film, every 25 °C from 50 to 650 °C, with rate constants from plane-wave DFT: rev-vdW-DF2's structures and vibrations, and each functional's single points. Doses are 10 Pa of the precursor for 2 s and 100 Pa of each co-reactant for 10 s. optB88-vdW is close kin to rev-vdW-DF2, and RPBE has no dispersion, which can give a molecule a false barrier to landing. The model has only the film's own surface and buries free carbon only where a quantity says so, so it can miss the decomposition that ends a real window. It assumes that by-products never return, so that an uphill cycle can run, that a dose of Si or B limits itself, and that just one layer of a compound film can react in a cycle, and mixes freely. It also assumes that H and a co-reactant's own species don't crowd the precursor's, though in DFT's layers they do. Many windows rest on that, so a note gives rev-vdW-DF2's value with shared crowding where it differs. Each cycle has its own list of steps, whose choice can change a carbon-bearing precursor's growth hundreds of times, and decide whether there is any. A full layer can jam, since a step's products need their whole size in it, which can give a false lack of growth. Growth can be very sensitive to those sizes: making one residue 7% smaller cut one cycle's a hundredfold, and giving fragments that differ only in H their own sizes, in place of one, moved some onsets by over 200 K, in several functionals alike. Growth counts as the film's where it's near its composition, the precursor doesn't go on depositing with its residues, and no one foreign solid stays favoured, with over one atom a nm² of its foreign elements on the face, through all the doses (in unlimited growth, the precursor's) of the last cycle, or of most of the last ones where they swing. One usually is after some dose, so a real film may be impure. Growth doesn't count as self-limited where a longer dose of the precursor, or of a co-reactant with Al or Zn, was found to raise the deposit steeply, to several layers. All four functionals put every checked deposition from a halide, a carbonyl or RuO4 too far uphill, by about half of its enthalpy's mean size, so a lack of growth, or etching, may be false even where they agree. This model missed our pass mark against published processes (70% of each outcome right, and temperatures within 50 K, better than guessing their median and 75% in order). So did an earlier version, whose cases guided its changes. It ran at its own doses, on flat faces, and is fitted to no case, but wasn't built blind to any. Growth counted, self-limited or not, at any temperature that the paper tried, unless one foreign solid stayed favoured. The figures are rev-vdW-DF2's. Its new cases are too few for a pass. Of 6 processes that grew the metal, it grew it in 3, but all of those are just old cases with one more dose. In 6 that grew an oxide or a nitride, it grew no metal, but nothing else either. For 7 precursors, its temperatures of decomposition were a mean 219 K from the published ones (42% of the absolute temperature; +162 K with its sign), or 120 K (23%; +40 K) if their carbon can become graphite, against 85 K for guessing their median. Many of the published ones are only upper bounds, and one is disputed. On the old cases, which are no test of the changes, it grew the metal in 19 of the 24 that did (RPBE in 4, and rev-vdW-DF2 in 2 if every adsorbate crowds every other), and wrongly in 3 of the 11 that didn't. It was off by 78 K (16%; +58 K) in 18 lowest reported temperatures of growth, against 47 K for guessing, and by 267 K (50%; +255 K) in 8 of decomposition, or 126 K (24%; +37 K) with graphite, against 86 K. Temperatures outside 50 to 650 °C count as those ends, and without graphite 9 of the 15 precursors didn't decompose below 650 °C. Most of the processes that grew the metal burn the ligands of Ru, Rh or Ir, and none confirms the model's growth from a chloride, or of a silicide or an aluminide. The model also missed our pass mark on published processes for Co, Cu, Ni, Pt, W and four nitrides, with no silicide or aluminide among them. They were listed beforehand, but the model was then changed after runs on closely related cycles, and a few weren't calculated. In rev-vdW-DF2 it grew the metal in 13 of 15 that did (7 if every adsorbate crowds every other, and 4 in RPBE), though two of those were only a Cu precursor's own decomposition. The count stayed at 13 until more of nitrogen's steps were added, which made it 14, but that came after these results had been seen, so the gain is no test. It grew the metal in just 2 of 12 more that had been set aside as poorer tests. It grew a conducting nitride in 2 of 10 that did, and only from 450 °C. Of 28 that gave an oxide, another nitride or nothing, it wrongly grew the conductor in 11 (4 with that crowding), and nothing in 14. With O₂ or O₃ as the only co-reactant, all 12 processes of Co, Cu, Ni and W really gave oxides, but it gave the metal in 7. It was off by a mean 122 K (23% of the absolute temperature; +89 K with its sign) in 11 lowest reported temperatures of growth, most of all on the nitrides, against 79 K for guessing their median. In 11 temperatures of decomposition, many only bounds and none on Cu or Ni, it was off by 264 K (51%; +264 K), or 135 K (26%; +84 K) with graphite, against 66 K. Those figures count as 650 °C the 2 that didn't grow below that, and the 7 that didn't decompose (1 with graphite)."], "members": [{"member": "Rh(100)", "note": "With shared crowding, 175 K. The precursor's own deposition leaves 150 K of rev-vdW-DF2's window if its carbon can also become graphite with no barrier. At 275 °C rev-vdW-DF2 favours solid C after Rh(cod)Cp, by 0.59 eV an atom; and RhO2 after O3, by 0.46 eV an atom. The model keeps such atoms on top, for another dose to remove, so a real film may be less pure, or that solid. The precursor's carbon has no sink in the model's main runs, so any that stays shuts the face, and limits the growth by assumption. A lack of deposition by the precursor alone, or a window's upper end, is therefore no sign that it's stable. In the other limit, if its carbon can also become graphite with no barrier, which may be too easy, the precursor alone first goes on depositing at 275 °C in rev-vdW-DF2. Only bare C atoms and chains become graphite, so any other fragments can jam the face, and delay that by over 100 K. RhO2 leaves as fast as its vapour pressure in the model allows at 350 to 450 °C in RPBE. That rate is an upper bound, and the pressure can be several powers of ten off, so any etching, onset or end of growth there is unsure. Up to 400 °C the film is etched as RhO2 in only some functionals (375 to 400 °C in RPBE), so that may be their error. At 375 °C that gas's vapour pressure is about 1e-17 Pa in rev-vdW-DF2, 1e-23 Pa in r²SCAN+rVV10, 1e-18 Pa in optB88-vdW and 1e-5 Pa in RPBE. Near or below the simulated amounts of O*, DFT's layers rebuild the face or react, so their saturation is unsure, and a real face may go on reacting.", "rev-vdW-DF2": 275.0, "r²SCAN+rVV10": 250.0, "optB88-vdW": 250.0, "RPBE": 0.0}, {"member": "Rh(111)", "note": "With shared crowding, 100 K. The precursor's own deposition leaves 200 K of rev-vdW-DF2's window if its carbon can also become graphite with no barrier. At 300 °C rev-vdW-DF2 favours solid C after Rh(cod)Cp, by 0.87 eV an atom; and RhO2 after O3, by 1.18 eV an atom. The model keeps such atoms on top, for another dose to remove, so a real film may be less pure, or that solid. The precursor's carbon has no sink in the model's main runs, so any that stays shuts the face, and limits the growth by assumption. A lack of deposition by the precursor alone, or a window's upper end, is therefore no sign that it's stable. In the other limit, if its carbon can also become graphite with no barrier, which may be too easy, the precursor alone first goes on depositing at 375 °C in rev-vdW-DF2. Only bare C atoms and chains become graphite, so any other fragments can jam the face, and delay that by over 100 K. At 150 °C in rev-vdW-DF2; 150 °C in optB88-vdW the cycles don't settle, but swing, and their mean is given. Such swings need the model's uniform layer, and may not be real.", "rev-vdW-DF2": 250.0, "r²SCAN+rVV10": 250.0, "optB88-vdW": 275.0, "RPBE": 0.0}, {"member": "Rh(211)", "note": "With shared crowding, 175 K. The precursor's own deposition leaves 125 K of rev-vdW-DF2's window if its carbon can also become graphite with no barrier. At 300 °C rev-vdW-DF2 favours solid C after Rh(cod)Cp, by 0.91 eV an atom; and RhO2 after O3, by 0.99 eV an atom. The model keeps such atoms on top, for another dose to remove, so a real film may be less pure, or that solid. In the model all sites are alike, and each fragment and top has the best place that was found, so on this face every site can act as the step's edge, and the terraces have no paths of their own. As the precursor lands, a ligand already lets go of much of its hold on the metal, so its binding includes that, and its first barriers aren't those of the whole molecule. Whether a search finds such a form is partly chance, and can make similar precursors' binding differ by over 2 eV. The precursor's carbon has no sink in the model's main runs, so any that stays shuts the face, and limits the growth by assumption. A lack of deposition by the precursor alone, or a window's upper end, is therefore no sign that it's stable. In the other limit, if its carbon can also become graphite with no barrier, which may be too easy, the precursor alone first goes on depositing at 300 °C in rev-vdW-DF2. Only bare C atoms and chains become graphite, so any other fragments can jam the face, and delay that by over 100 K. RhO2 leaves as fast as its vapour pressure in the model allows at 375 to 650 °C in RPBE. That rate is an upper bound, and the pressure can be several powers of ten off, so any etching, onset or end of growth there is unsure. At 175 °C in rev-vdW-DF2; 200 °C in r²SCAN+rVV10; 200 °C in optB88-vdW the cycles don't settle, but swing, and their mean is given. Such swings need the model's uniform layer, and may not be real. Up to 400 °C the film is etched as RhO2 in only some functionals (375 to 400 °C in RPBE), so that may be their error. At 375 °C that gas's vapour pressure is about 1e-17 Pa in rev-vdW-DF2, 1e-23 Pa in r²SCAN+rVV10, 1e-18 Pa in optB88-vdW and 1e-5 Pa in RPBE. Near or below the simulated amounts of O*, DFT's layers rebuild the face or react, so their saturation is unsure, and a real face may go on reacting.", "rev-vdW-DF2": 250.0, "r²SCAN+rVV10": 250.0, "optB88-vdW": 225.0, "RPBE": 0.0}], "agreement": {"margin": 25.0, "all methods but RPBE": {"on_each_member's_sign": {"agree": 3, "disagree": 0}, "on_each_pair's_order": {"agree": 0, "disagree": 0, "too_close_to_tell": 3}}, "all methods": {"on_each_member's_sign": {"agree": 0, "disagree": 0, "too_close_to_tell": 3}, "on_each_pair's_order": {"agree": 0, "disagree": 0, "too_close_to_tell": 3}}, "r²SCAN+rVV10 against rev-vdW-DF2": {"on_each_member's_sign": {"agree": 3, "disagree": 0}, "on_each_pair's_order": {"agree": 0, "disagree": 0, "too_close_to_tell": 3}, "mean_difference": -8.33, "mean_absolute_difference_as_percent_of_the_mean_size": 3.2, "mean_absolute_difference_in_changes_between_members_as_percent_of_their_mean_size": null}, "optB88-vdW against rev-vdW-DF2": {"on_each_member's_sign": {"agree": 3, "disagree": 0}, "on_each_pair's_order": {"agree": 0, "disagree": 0, "too_close_to_tell": 3}, "mean_difference": -8.33, "mean_absolute_difference_as_percent_of_the_mean_size": 9.7, "mean_absolute_difference_in_changes_between_members_as_percent_of_their_mean_size": null}, "RPBE against rev-vdW-DF2": {"on_each_member's_sign": {"agree": 0, "disagree": 0, "too_close_to_tell": 3}, "on_each_pair's_order": {"agree": 0, "disagree": 0, "too_close_to_tell": 3}, "mean_difference": -258.0, "mean_absolute_difference_as_percent_of_the_mean_size": 100.0, "mean_absolute_difference_in_changes_between_members_as_percent_of_their_mean_size": null}}}]}